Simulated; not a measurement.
{"property": "how strain changes a point defect's energies", "host": "monoclinic ZrO2", "formula": "ZrO2", "defect": "Rh on a site of Zr", "symbol": "Rh_Zr", "method": "Plane-wave PAW DFT, in a supercell of 144 sites with one k-point away from Γ, Gaussian smearing of 0.01 eV and no symmetry, at 0 K and without vibrations, dispersion or spin–orbit coupling. Each charge starts from its own lowest site, structure and spin, which a search of many sites, rebonded shapes and random moves had found in r²SCAN and HSE06, without strain. HSE06 relaxed the atoms to 0.005 eV/Å without strain, and to 0.01 at each strain of the series. DD-r²SCAN and r²SCAN each moved the atoms again, without strain. Each method has its own lattice and elastic constants, and its cutoff's middle is 510 eV in HSE06, 570 eV in DD-r²SCAN and 570 eV in r²SCAN. DD-r²SCAN is a dielectric-dependent global hybrid on r²SCAN, whose 20.6% of exact exchange is the inverse of r²SCAN's optical permittivity. Each relaxed cell was searched for lower electronic states, with an open shell's net spin held. A strained one starts from the unstrained structure and magnetic order, so another form may come lower under strain. Dipoles come from the stress less the perfect supercell's, averaged over the defect's own symmetry. Charged formation energies have Kumagai and Oba's correction, with r²SCAN's static permittivity and its slope in the strain. Their dipoles take the band edge's own slope, in place of the program's estimated offset.", "known_error": "Against measurements, and as a share of their mean size, HSE06 missed the volumes of 12 dopants in Si, Ge, GaAs and diamond by 20% on average, the pressure shifts of 16 levels in Si, Ge, GaAs and InP by 19%, and the traceless dipoles of 6 defects in Si and diamond by 26%, with every clear sign right. Most of those levels' shifts are largely the band's own. No other host was checked, and so no oxide or nitride.", "definitions": "Strain and stress are positive in tension. The conventional cell's a lies along x and its b in the plane of x and y, and tensors are listed as xx, yy, zz, yz, xz and xy. The elastic dipole is minus the formation energy's slope in the strain, with the atoms' chemical potentials fixed. The relaxation volume is that energy's slope in the pressure, where 1 Å³ is 6.24 meV/GPa. It's the crystal's change of volume at a fixed number of sites. An atom's listed neighbours are only its nearest, and may leave out bonds that are over about a tenth longer. A charged defect's values depend on where its electrons go, and have the Fermi level tied to the valence band's top unless they name the conduction band. Where a strain splits either edge, dipoles and slopes take its mean, while the series takes the highest valence state and the lowest conduction one. Under biaxial strain the crystal is a film on the named plane with a free face, and under uniaxial stress a bar along the named direction with free sides, both by linear elasticity. The values hold only for the printed form and its copies under the host's symmetry. Any form on an unlike site or along an unlike bond wasn't strained, though it can lie close in energy and have slopes of the other sign.", "notes": ["By the search it can also take the charge -5, +1 and +2, at which it wasn't strained.", "All the methods share a supercell and k-point that needn't have the host's symmetry. Where an unpaired electron has nearly equal orbitals to choose from, that can pick one or turn the dipole."], "host_crystal": {"space_group": "P2_1/c", "a_b_c_Å": {"HSE06": [5.15, 5.197, 5.323], "DD-r²SCAN": [5.135, 5.199, 5.305], "r²SCAN": [5.153, 5.225, 5.33]}, "β_in_HSE06_degrees": 99.6, "volume_per_atom_Å3": {"HSE06": 11.71, "DD-r²SCAN": 11.65, "r²SCAN": 11.8}, "bulk_modulus_GPa": {"HSE06": 203, "DD-r²SCAN": 185, "r²SCAN": 176}, "elastic_constants_in_HSE06_GPa": {"C11": 344, "C12": 177, "C13": 107, "C15": 45, "C22": 393, "C23": 170, "C25": -6, "C33": 293, "C35": 1, "C44": 87, "C46": -10, "C55": 92, "C66": 130}, "band_gap_eV": {"HSE06": 5.3, "DD-r²SCAN": 6.02, "r²SCAN": 4.15}, "gap_under_pressure_meV_per_GPa": {"HSE06": -3.6, "DD-r²SCAN": 1.9, "r²SCAN": 0.8}, "dipole_to_add_per_unit_charge_for_the_conduction_band_in_HSE06_eV": [0.1, 3.7, -3.5, 0.0, -2.1, 0.0]}, "states": [{"charge": 0, "net_spin_μB": 1, "structure_in_HSE06": {"point_group_within_0.04_Å": "1", "in_words": "One Rh has 6 O at 1.89 to 2.19 Å, and lies 0.28 Å from a site of Zr, which in the perfect crystal has 7 neighbours at a mean 2.15 Å. The host's other largest moves are O by 0.31 Å. The largest moments, in μB, are 0.70 on Rh and 0.12 on O.", "nearest_atoms_Å": ["Rh 0.00 0.00 0.00", "O -1.57 1.05 -0.10", "O -0.71 -0.80 -1.64", "O -0.97 -1.45 0.92", "O 1.12 1.43 -0.97", "O 1.61 -1.13 -0.67", "O 0.77 1.26 1.63", "O 1.40 -1.31 2.08"]}, "Bader_charges_and_volumes_in_HSE06": "Rh +1.73 e and 11.1 Å³; the perfect host's O -1.36 e and 12.7 Å³; the perfect host's Zr +2.73 e and 9.8 Å³", "elastic_dipole_eV": {"HSE06": [-3.0, -8.8, 0.0, -0.2, 2.9, -5.1], "DD-r²SCAN": [-2.6, -9.2, 0.9, -0.2, 2.6, -5.2], "r²SCAN": [-1.8, -8.0, 1.1, -0.2, 2.7, -5.1]}, "relaxation_volume_Å3": {"HSE06": -2.3, "DD-r²SCAN": -1.2, "r²SCAN": -1.0}, "slopes_of_the_formation_energy": {"meV_per_%_of_biaxial_strain": {"(0 0 1)": {"HSE06": 130, "DD-r²SCAN": 136, "r²SCAN": 119}}, "meV_per_%_of_strain_under_uniaxial_stress": {"[1 0 0]": {"HSE06": 10, "DD-r²SCAN": 0, "r²SCAN": -1}}}}, {"charge": -1, "net_spin_μB": 0, "structure_in_HSE06": {"point_group_within_0.1_Å": "1", "in_words": "One Rh has 6 O at 1.97 to 2.23 Å, and lies 0.31 Å from a site of Zr, which in the perfect crystal has 7 neighbours at a mean 2.15 Å. The host's other largest moves are O by 0.33 Å.", "nearest_atoms_Å": ["Rh 0.00 0.00 0.00", "O -0.70 -0.81 -1.65", "O -1.70 1.01 -0.04", "O 1.13 1.44 -0.96", "O -1.03 -1.53 0.96", "O 1.65 -1.20 -0.68", "O 0.76 1.26 1.67", "O 1.39 -1.34 2.12"]}, "Bader_charges_and_volumes_in_HSE06": "Rh +1.45 e and 12.2 Å³", "elastic_dipole_eV": {"HSE06": [1.6, -6.4, -2.1, -0.1, 1.9, -4.4], "DD-r²SCAN": [2.6, -7.0, 0.0, -0.2, 1.6, -4.4], "r²SCAN": [2.7, -6.4, 0.1, -0.2, 1.5, -4.3]}, "relaxation_volume_Å3": {"HSE06": -1.2, "DD-r²SCAN": 0.6, "r²SCAN": 0.6}, "relaxation_volume_with_the_Fermi_level_at_the_conduction_band_Å3": {"HSE06": -0.6, "DD-r²SCAN": 0.3, "r²SCAN": 0.5}, "slopes_of_the_formation_energy": {"meV_per_%_of_biaxial_strain": {"(0 0 1)": {"HSE06": 36, "DD-r²SCAN": 49, "r²SCAN": 43}}, "meV_per_%_of_strain_under_uniaxial_stress": {"[1 0 0]": {"HSE06": -35, "DD-r²SCAN": -49, "r²SCAN": -46}}}}, {"charge": -3, "net_spin_μB": 0, "structure_in_HSE06": {"point_group_within_0.1_Å": "1", "in_words": "One Rh has 4 O at 1.99 to 2.10 Å and 1 Zr at 2.71 Å, and lies 0.90 Å from a site of Zr, which in the perfect crystal has 7 neighbours at a mean 2.15 Å. The host's other largest moves are O by 0.35 Å.", "nearest_atoms_Å": ["Rh 0.00 0.00 0.00", "O -0.94 -1.73 -0.25", "O 1.00 1.66 0.62", "O 1.52 -1.12 0.81", "O -1.56 0.99 -1.01", "Zr -0.25 -2.12 1.67", "O 2.06 -1.28 -2.04"]}, "Bader_charges_and_volumes_in_HSE06": "Rh +0.64 e and 16.5 Å³", "elastic_dipole_eV": {"HSE06": [15.2, 11.6, -1.6, 3.0, -4.9, 2.5], "DD-r²SCAN": [16.1, 10.3, 1.3, 3.0, -4.9, 2.5], "r²SCAN": [15.2, 9.3, 1.3, 3.0, -4.8, 2.3]}, "relaxation_volume_Å3": {"HSE06": 6.1, "DD-r²SCAN": 7.9, "r²SCAN": 8.0}, "relaxation_volume_with_the_Fermi_level_at_the_conduction_band_Å3": {"HSE06": 7.9, "DD-r²SCAN": 7.0, "r²SCAN": 7.6}, "slopes_of_the_formation_energy": {"meV_per_%_of_biaxial_strain": {"(0 0 1)": {"HSE06": -304, "DD-r²SCAN": -268, "r²SCAN": -249}}, "meV_per_%_of_strain_under_uniaxial_stress": {"[1 0 0]": {"HSE06": -132, "DD-r²SCAN": -142, "r²SCAN": -138}}}}], "levels": [{"transition": "(0/-1)", "above_the_valence_band_eV": {"HSE06": 1.81, "DD-r²SCAN": 2.17, "r²SCAN": 1.34}, "growth_of_its_distance_from_the_valence_band_meV_per_GPa": {"HSE06": 7, "DD-r²SCAN": 11, "r²SCAN": 10}, "growth_of_its_distance_from_the_conduction_band_meV_per_GPa": {"HSE06": -10, "DD-r²SCAN": -9, "r²SCAN": -9}}, {"transition": "(-1/-3)", "above_the_valence_band_eV": {"HSE06": 4.05, "DD-r²SCAN": 4.5, "r²SCAN": 3.29}, "growth_of_its_distance_from_the_valence_band_meV_per_GPa": {"HSE06": 23, "DD-r²SCAN": 23, "r²SCAN": 23}, "growth_of_its_distance_from_the_conduction_band_meV_per_GPa": {"HSE06": -27, "DD-r²SCAN": -21, "r²SCAN": -22}}], "agreement_of_the_methods": "Each of the defect's volumes and slopes has 3 methods. Of the 14 that aren't close to zero, they differ on the sign of 2 (the uniaxial slope for the charge 0 on [1 0 0] and the volume of the charge -1), and their range is a median 22% of the largest size. They agree on the order of the charges' volumes.", "series_in_HSE06": {"hydrostatic_pressure": {"volume_change_%": [-1.5, 0.0, 1.5], "pressure_GPa": [2.91, 0.0, -3.05], "band_gap_eV": [5.294, 5.296, 5.311], "charge_0": {"change_in_formation_energy_meV": [-36, 0, 47], "mean_distance_from_Rh_to_its_5_nearest_O_Å": [1.988, 1.993, 1.999]}, "charge_-1": {"change_in_formation_energy_meV": [-8, 0, 32], "mean_distance_from_Rh_to_its_5_nearest_O_Å": [2.041, 2.049, 2.058]}, "charge_-3": {"change_in_formation_energy_meV": [133, 0, -111], "mean_distance_from_Rh_to_its_4_nearest_O_Å": [2.038, 2.046, 2.054]}, "(0/-1)_above_the_valence_band_eV": [1.838, 1.811, 1.796], "(-1/-3)_above_the_valence_band_eV": [4.125, 4.054, 3.983]}, "biaxial_strain_on_(0 0 1)": {"strain_%": [-2.0, -1.0, 0.0, 1.0, 2.0], "stress_GPa": [-8.19, -4.09, 0.0, 3.97, 7.74], "volume_change_per_unit_strain": 1.05, "band_gap_eV": [5.553, 5.396, 5.296, 5.226, 5.17], "rise_of_the_valence_top_beyond_its_mean_slope_meV": [-42, -12, 0, -10, -36], "charge_0": {"change_in_formation_energy_meV": [-288, -139, 0, 121, 207], "mean_distance_from_Rh_to_its_5_nearest_O_Å": [1.978, 1.985, 1.993, 2.002, 2.029]}, "charge_-1": {"change_in_formation_energy_meV": [-45, -30, 0, 40, 80], "mean_distance_from_Rh_to_its_5_nearest_O_Å": [2.03, 2.039, 2.049, 2.058, 2.069]}, "charge_-3": {"change_in_formation_energy_meV": [726, 335, 0, -279, -520], "mean_distance_from_Rh_to_its_4_nearest_O_Å": [2.025, 2.035, 2.046, 2.057, 2.068]}, "(0/-1)_above_the_valence_band_eV": [2.055, 1.92, 1.811, 1.73, 1.683], "(-1/-3)_above_the_valence_band_eV": [4.439, 4.237, 4.054, 3.894, 3.754]}, "uniaxial_stress_along_[1 0 0]": {"strain_%": [-1.0, 0.0, 1.0], "stress_GPa": [-2.3, 0.0, 2.43], "volume_change_per_unit_strain": 0.47, "band_gap_eV": [5.296, 5.296, 5.285], "charge_0": {"change_in_formation_energy_meV": [-8, 0, 12], "mean_distance_from_Rh_to_its_5_nearest_O_Å": [1.99, 1.993, 1.996]}, "charge_-1": {"change_in_formation_energy_meV": [37, 0, -33], "mean_distance_from_Rh_to_its_5_nearest_O_Å": [2.046, 2.049, 2.053]}, "charge_-3": {"change_in_formation_energy_meV": [128, 0, -139], "mean_distance_from_Rh_to_its_4_nearest_O_Å": [2.044, 2.046, 2.048]}, "(0/-1)_above_the_valence_band_eV": [1.856, 1.811, 1.766], "(-1/-3)_above_the_valence_band_eV": [4.099, 4.054, 4.001]}}, "run_times": ["HSE06 relaxation and search for lower states of the perfect supercell, in the DFT code (144 atoms): 37 s on one H200.", "HSE06 relaxation and search for lower states, in the DFT code, 3 runs (144 atoms): 47 to 63 s each on one H100.", "HSE06 relaxations and searches for lower states under strain of the perfect supercell, in the DFT code, 2 runs (144 atoms): 54 to 107 s each on one H100.", "HSE06 relaxations and searches for lower states under strain of the perfect supercell, in the DFT code (144 atoms): 51 s on one H200.", "HSE06 relaxations and searches for lower states under strain, in the DFT code, 3 runs (144 atoms): 268 to 397 s each on one H100.", "DD-r²SCAN relaxation and search for lower states of the perfect supercell, in the DFT code (144 atoms): 49 s on one H200.", "DD-r²SCAN relaxation and search for lower states, in the DFT code, 3 runs (144 atoms): 57 to 83 s each on one H100.", "r²SCAN relaxation and search for lower states of the perfect supercell, in the DFT code (144 atoms): 147 s on 8 vCPUs (AMD EPYC).", "r²SCAN relaxation and search for lower states, in the DFT code, 3 runs (144 atoms): 581 to 621 s each on 8 vCPUs (AMD EPYC, Intel Xeon)."]}